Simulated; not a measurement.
{"subject": "Diffusion of Si's own atoms, at charge 0, along the Σ3 (112)[1-10] symmetric tilt boundary of Si (diamond)", "series": ["Diffusion of the host's own atoms along grain boundaries of Si (diamond), in which the boundary changes"], "method": "Plane-wave PAW r²SCAN, at a cutoff of 300 eV, with no spin–orbit coupling, zero-point energy, tunnelling or entropy. The periodic cell has 224 sites and one defect, 10.2 Å from its images. Its size is fixed, as are the atoms at its second boundary, 15.9 Å away. The perfect crystal's cell has 216 sites, and meshes that are about as dense. A learned potential proposed the defect's forms and the hops between them, some of several atoms at once, within about 4.5 Å of the boundary. An optimiser of ours then relaxed on r²SCAN's forces the forms that might be lowest, and the forms and saddles of the lowest routes, aiming at 0.03 eV/Å, on 3 k-points and with a Gaussian smearing of 0.01 eV. Those runs had no spin. Hops in which atoms pass from site to site in a ring round the cell were left out. Each relaxed hop was traced from end to end, in steps that move no atom by more than about 0.7 Å, so a short one may have no points but its ends and its top. No frequencies were calculated. Each energy is a single point on 3 k-points, with a search for lower electronic states, extrapolated from a smearing of 0.01 eV. In the hybrids that search is the program's lighter one. The other methods are such single points on r²SCAN's deciding structures, on 3 k-points, scaled to their own volume of Si: HSE06 (300 eV, lengths × 0.999), DD-PBE0 (300 eV, lengths × 1.0024) and PBEsol (300 eV, lengths × 0.9978). Lengths, charges and moments are r²SCAN's. DD-PBE0 is a dielectric-dependent hybrid, whose share of exact exchange, 0.085, is one over r²SCAN's electronic permittivity of the host. Levels are means over the k-points, counted from the perfect crystal's valence edge. One with little share near the defect is the host's. A route is a chain of hops that carries the defect on without end, at least partly along the named direction, and its migration barrier is its highest point over that defect's lowest form. An activation energy adds the cost of forming that defect, with the host's atoms taken from or given to the perfect crystal.", "known_errors": "In random cases with a gap, a second search, twice as hard and on another potential, changed the easiest direction's value by 0.14 eV on average (10% of the mean value), and by over 0.1 eV in 2 of 12, and the other direction's by 0.05 eV on average (3% of the mean value), and by over 0.1 eV in 1 of 10. In tests, mostly of metals' grain boundaries, a new search in a cell of about twice the area changed the easiest direction's value by 0.15 eV on average (8% of the mean value), and by over 0.1 eV in 7 of 12, and the other direction's by 0.13 eV on average (6% of the mean value), and by over 0.1 eV in 3 of 11. One ordered boundary or interface at 0 K isn't a real one, which is more disordered and has many routes.", "lab_check": "Too few measurements could be compared to pass or fail our migration barriers in semiconductors. The mean error of r²SCAN was 1.39 eV for 5 activation energies of guests in polycrystalline Si, two of them of one guest (51% of their size, with 4 of ours too low). A dopant's measured one includes the cost of forming the defect that carries it, which a migration barrier doesn't. Counted instead from the dopant on its site, as we did only afterwards, As's two values are 30 and 33% too low.", "clean_boundary": {"method": "r²SCAN", "crystal": "diamond", "sigma": 3, "disorientation_deg": 60.0, "energy_J_m2": 0.426, "excess_volume_A": 0.39, "work_of_separation_J_m2": 2.94, "roomiest_hole_radius_A": 3.09, "roomiest_hole_radius_in_the_bulk_A": 2.36, "repeat_in_coincidence_cells": 2, "found_by": "A search of 14,208 trials on interatomic potentials, ranked by the learned PET-MAD, varied the grains' slide, the boundary's number of atoms and its repeat, at the crystal's composition. r²SCAN relaxed the lowest candidates, and this is the lowest of those that ended soundly, or the simplest that ties with it.", "potential's_drop_across_each_grain_of_this_cell_V": 0.13}, "gap_of_the_perfect_crystal_eV": {"r²SCAN": 0.77, "HSE06": 1.13, "DD-PBE0": 0.99, "PBEsol": 0.47}, "doubts": ["Some of these results are doubtful; see the notes after them."], "in_the_perfect_crystal": [{"defect": "the Si vacancy", "searched": {"PET-MAD": {"starts": 5, "forms": 2, "paths": 6}, "r²SCAN": {"forms": 2, "paths": 1, "further_tops_looked_at": 1}}, "forms": [{"form": "A", "emptiest_Si_site_before_it_was_emptied": {"neighbours_A": {"Si": [2.36, 2.36, 2.36, 2.36]}, "next_atom_beyond_those_A": 3.85, "Voronoi_volume_A3": 20.2}, "nearest_atom_to_that_site_now_A": 2.09, "levels": {"r²SCAN": {"highest_filled": {"eV": -0.06, "share_near_the_defect": 0.19}, "lowest_empty": {"eV": 0.59, "share_near_the_defect": 0.39}}, "HSE06": {"highest_filled": {"eV": -0.03, "share_near_the_defect": 0.21}, "lowest_empty": {"eV": 0.92, "share_near_the_defect": 0.4}}}, "over_the_lowest_form_eV": {"r²SCAN": 0.0}}, {"form": "B", "emptiest_Si_site_before_it_was_emptied": {"neighbours_A": {"Si": [2.36, 2.36, 2.36, 2.36]}, "next_atom_beyond_those_A": 3.85, "Voronoi_volume_A3": 20.2}, "nearest_atom_to_that_site_now_A": 1.28, "host_atoms_well_off_their_sites": 1, "levels": {"r²SCAN": {"highest_filled": {"eV": 0.04, "share_near_the_defect": 0.17}, "lowest_empty": {"eV": 0.28, "share_near_the_defect": 0.28}, "cell_moment_muB": 2.0}}, "over_the_lowest_form_eV": {"r²SCAN": 0.29}}], "formation_energy_eV": {"r²SCAN": 4.06, "HSE06": 4.25, "DD-PBE0": 3.92, "PBEsol": 3.53}, "main_hops": [{"hop": 1, "between_forms": ["A", "B"], "atoms_that_move_A": [["Si", 1.05]], "Si_at_the_top": {"neighbours_A": {"Si": [2.65, 2.65, 2.66, 2.77, 2.77, 2.79]}, "next_atom_beyond_those_A": 3.99, "Voronoi_volume_A3": 20.3, "Bader_charge_e": 0.09, "moment_muB": 0.07}, "levels": {"r²SCAN": {"highest_filled": {"eV": 0.04, "share_near_the_defect": 0.28}, "lowest_empty": {"eV": 0.28, "share_near_the_defect": 0.44}, "cell_moment_muB": 2.0}, "HSE06": {"highest_filled": {"eV": 0.07, "share_near_the_defect": 0.3}, "lowest_empty": {"eV": 0.54, "share_near_the_defect": 0.48}, "cell_moment_muB": 2.0}}, "top": "Its higher end, as no barrier was found between the two.", "top_over_its_two_ends_eV": {"r²SCAN": [0.29, 0.0]}, "top_over_the_lowest_form_eV": {"r²SCAN": 0.29}}], "lowest_route_in_any_direction": {"hops_in_a_repeat": 4, "repeat_A": 3.85, "highest_hop": 1, "migration_barrier_eV": {"r²SCAN": 0.29, "HSE06": 0.38, "DD-PBE0": 0.33, "PBEsol": 0.17}}}, {"defect": "the Si interstitial", "searched": {"PET-MAD": {"starts": 64, "forms": 2, "paths": 94}, "r²SCAN": {"forms": 2, "paths": 22, "further_tops_looked_at": 22}}, "forms": [{"form": "A", "Si_atom_farthest_off_a_site": {"neighbours_A": {"Si": [2.37, 2.37, 2.37, 2.37, 2.38, 2.38]}, "next_atom_beyond_those_A": 3.45, "Voronoi_volume_A3": 16.1, "from_the_nearest_Si_site_A": 2.25, "Bader_charge_e": -0.2}, "host_atoms_well_off_their_sites": 1, "levels": {"r²SCAN": {"highest_filled": {"eV": 0.15, "share_near_the_defect": 0.43}, "lowest_empty": {"eV": 0.96, "share_near_the_defect": 0.06}}, "HSE06": {"highest_filled": {"eV": 0.28, "share_near_the_defect": 0.45}, "lowest_empty": {"eV": 1.33, "share_near_the_defect": 0.05}}}, "over_the_lowest_form_eV": {"r²SCAN": 0.0}}, {"form": "B", "Si_atom_farthest_off_a_site": {"neighbours_A": {"Si": [2.32, 2.39, 2.48, 2.48, 2.88, 2.89, 2.89]}, "next_atom_beyond_those_A": 3.36, "Voronoi_volume_A3": 18.3, "from_the_nearest_Si_site_A": 1.39, "Bader_charge_e": -0.12}, "host_atoms_well_off_their_sites": 2, "levels": {"r²SCAN": {"highest_filled": {"eV": -0.02, "share_near_the_defect": 0.33}, "lowest_empty": {"eV": 0.75, "share_near_the_defect": 0.32}}, "HSE06": {"highest_filled": {"eV": 0.05, "share_near_the_defect": 0.39}, "lowest_empty": {"eV": 1.13, "share_near_the_defect": 0.31}}}, "over_the_lowest_form_eV": {"r²SCAN": 0.06}}], "formation_energy_eV": {"r²SCAN": 4.13, "HSE06": 4.18, "DD-PBE0": 3.82, "PBEsol": 3.26}, "main_hops": [{"hop": 1, "between_forms": ["A", "A"], "atoms_that_move_A": [["Si", 2.23], ["Si", 2.23]], "Si_at_the_top": {"neighbours_A": {"Si": [2.24, 2.31, 2.47, 2.55, 2.58, 2.82]}, "next_atom_beyond_those_A": 2.99, "Voronoi_volume_A3": 16.8}, "levels": {"r²SCAN": {"highest_filled": {"share_near_the_defect": 0.57}, "lowest_empty": {"eV": 0.82, "share_near_the_defect": 0.36}}, "HSE06": {"highest_filled": {"eV": 0.42, "share_near_the_defect": 0.59}, "lowest_empty": {"eV": 1.19, "share_near_the_defect": 0.34}}}, "top_over_its_two_ends_eV": {"r²SCAN": [0.28, 0.28]}, "top_over_the_lowest_form_eV": {"r²SCAN": 0.28}}], "lowest_route_in_any_direction": {"hops_in_a_repeat": 1, "repeat_A": 3.85, "highest_hop": 1, "migration_barrier_eV": {"r²SCAN": 0.28, "HSE06": 0.32, "DD-PBE0": 0.3}}}], "at_the_boundary": [{"defect": "the Si vacancy", "searched": {"PET-MAD": {"starts": 64, "forms": 40, "paths": 186}, "r²SCAN": {"forms": 34, "paths": 32, "further_tops_looked_at": 98}}, "forms": [{"form": "A", "emptiest_Si_site_before_it_was_emptied": {"height_A": 2.23, "neighbours_A": {"Si": [2.35, 2.36, 2.38, 2.38]}, "next_atom_beyond_those_A": 3.68, "Voronoi_volume_A3": 21.9}, "nearest_atom_to_that_site_now_A": 2.08, "levels": {"r²SCAN": {"highest_filled": {"eV": -0.37, "share_near_the_defect": 0.07}, "lowest_empty": {"eV": 0.75, "share_near_the_defect": 0.35}}, "HSE06": {"highest_filled": {"eV": -0.36, "share_near_the_defect": 0.09}, "lowest_empty": {"eV": 1.13, "share_near_the_defect": 0.35}}}, "over_the_lowest_form_eV": {"r²SCAN": 0.0}}, {"form": "B", "emptiest_Si_site_before_it_was_emptied": {"height_A": 3.46, "neighbours_A": {"Si": [2.3, 2.33, 2.34, 2.35]}, "next_atom_beyond_those_A": 3.41, "Voronoi_volume_A3": 18.9}, "nearest_atom_to_that_site_now_A": 1.92, "levels": {"r²SCAN": {"highest_filled": {"eV": -0.3, "share_near_the_defect": 0.19}, "lowest_empty": {"eV": 0.73, "share_near_the_defect": 0.34}}, "HSE06": {"highest_filled": {"eV": -0.27, "share_near_the_defect": 0.23}, "lowest_empty": {"eV": 1.1, "share_near_the_defect": 0.34}}}, "over_the_lowest_form_eV": {"r²SCAN": 0.03}}, {"form": "C", "emptiest_Si_site_before_it_was_emptied": {"height_A": 2.23, "neighbours_A": {"Si": [2.34, 2.37, 2.38, 2.38]}, "next_atom_beyond_those_A": 3.68, "Voronoi_volume_A3": 21.9}, "nearest_atom_to_that_site_now_A": 2.05, "levels": {"r²SCAN": {"highest_filled": {"eV": -0.35, "share_near_the_defect": 0.07}, "lowest_empty": {"eV": 0.71, "share_near_the_defect": 0.35}}}, "over_the_lowest_form_eV": {"r²SCAN": 0.04}}, {"form": "D", "emptiest_Si_site_before_it_was_emptied": {"height_A": 3.21, "neighbours_A": {"Si": [2.34, 2.35, 2.35, 2.36]}, "next_atom_beyond_those_A": 3.63, "Voronoi_volume_A3": 20.4}, "nearest_atom_to_that_site_now_A": 2.13, "levels": {"r²SCAN": {"highest_filled": {"eV": -0.34, "share_near_the_defect": 0.13}, "lowest_empty": {"eV": 0.51, "share_near_the_defect": 0.41}}}, "over_the_lowest_form_eV": {"r²SCAN": 0.19}}, {"form": "E", "emptiest_Si_site_before_it_was_emptied": {"height_A": 3.86, "neighbours_A": {"Si": [2.35, 2.36, 2.37, 2.38]}, "next_atom_beyond_those_A": 3.69, "Voronoi_volume_A3": 20.7}, "nearest_atom_to_that_site_now_A": 2.05, "levels": {"r²SCAN": {"highest_filled": {"eV": -0.35, "share_near_the_defect": 0.15}, "lowest_empty": {"eV": 0.54, "share_near_the_defect": 0.4}}}, "over_the_lowest_form_eV": {"r²SCAN": 0.3}}, {"form": "F", "emptiest_Si_site_before_it_was_emptied": {"height_A": 0.48, "neighbours_A": {"Si": [2.34, 2.37, 2.38, 2.38]}, "next_atom_beyond_those_A": 3.62, "Voronoi_volume_A3": 20.8}, "nearest_atom_to_that_site_now_A": 1.92, "levels": {"r²SCAN": {"highest_filled": {"eV": -0.24, "share_near_the_defect": 0.32}, "lowest_empty": {"eV": 0.54, "share_near_the_defect": 0.42}}}, "over_the_lowest_form_eV": {"r²SCAN": 0.33}}, {"form": "G", "emptiest_Si_site_before_it_was_emptied": {"height_A": 1.68, "neighbours_A": {"Si": [2.34, 2.36, 2.37, 2.38]}, "next_atom_beyond_those_A": 3.71, "Voronoi_volume_A3": 21.5}, "nearest_atom_to_that_site_now_A": 2.02, "levels": {"r²SCAN": {"highest_filled": {"eV": -0.34, "share_near_the_defect": 0.14}, "lowest_empty": {"eV": 0.69, "share_near_the_defect": 0.38}}}, "over_the_lowest_form_eV": {"r²SCAN": 0.37}}, {"form": "H", "emptiest_Si_site_before_it_was_emptied": {"height_A": 0.48, "neighbours_A": {"Si": [2.34, 2.37, 2.38, 2.38]}, "next_atom_beyond_those_A": 3.62, "Voronoi_volume_A3": 20.9}, "nearest_atom_to_that_site_now_A": 1.93, "levels": {"r²SCAN": {"highest_filled": {"eV": -0.25, "share_near_the_defect": 0.36}, "lowest_empty": {"eV": 0.56, "share_near_the_defect": 0.42}}}, "over_the_lowest_form_eV": {"r²SCAN": 0.37}}, {"form": "I", "emptiest_Si_site_before_it_was_emptied": {"height_A": 1.72, "neighbours_A": {"Si": [2.37, 2.38, 2.39, 2.45]}, "next_atom_beyond_those_A": 3.54, "Voronoi_volume_A3": 22.1}, "nearest_atom_to_that_site_now_A": 2.03, "levels": {"r²SCAN": {"highest_filled": {"eV": -0.24, "share_near_the_defect": 0.3}, "lowest_empty": {"eV": 0.59, "share_near_the_defect": 0.42}}}, "over_the_lowest_form_eV": {"r²SCAN": 0.39}}, {"form": "J", "emptiest_Si_site_before_it_was_emptied": {"height_A": 1.68, "neighbours_A": {"Si": [2.34, 2.35, 2.37, 2.38]}, "next_atom_beyond_those_A": 3.71, "Voronoi_volume_A3": 21.4}, "nearest_atom_to_that_site_now_A": 1.99, "levels": {"r²SCAN": {"highest_filled": {"eV": -0.3, "share_near_the_defect": 0.18}, "lowest_empty": {"eV": 0.59, "share_near_the_defect": 0.4}}}, "over_the_lowest_form_eV": {"r²SCAN": 0.42}}, {"form": "K", "emptiest_Si_site_before_it_was_emptied": {"height_A": 0.88, "neighbours_A": {"Si": [2.32, 2.34, 2.37, 2.37]}, "next_atom_beyond_those_A": 3.36, "Voronoi_volume_A3": 20.1}, "nearest_atom_to_that_site_now_A": 1.7, "levels": {"r²SCAN": {"highest_filled": {"eV": -0.13, "share_near_the_defect": 0.39}, "lowest_empty": {"eV": 0.58, "share_near_the_defect": 0.41}}}, "over_the_lowest_form_eV": {"r²SCAN": 0.47}}, {"form": "L", "emptiest_Si_site_before_it_was_emptied": {"height_A": 1.68, "neighbours_A": {"Si": [2.34, 2.36, 2.37, 2.38]}, "next_atom_beyond_those_A": 3.71, "Voronoi_volume_A3": 21.5}, "nearest_atom_to_that_site_now_A": 1.94, "levels": {"r²SCAN": {"highest_filled": {"eV": -0.03, "share_near_the_defect": 0.36}, "lowest_empty": {"eV": 0.51, "share_near_the_defect": 0.43}}}, "over_the_lowest_form_eV": {"r²SCAN": 0.53}}, {"form": "M", "emptiest_Si_site_before_it_was_emptied": {"height_A": 2.78, "neighbours_A": {"Si": [2.35, 2.36, 2.37, 2.38]}, "next_atom_beyond_those_A": 3.62, "Voronoi_volume_A3": 19.9}, "nearest_atom_to_that_site_now_A": 2.06, "levels": {"r²SCAN": {"highest_filled": {"eV": -0.25, "share_near_the_defect": 0.26}, "lowest_empty": {"eV": 0.49, "share_near_the_defect": 0.4}}}, "over_the_lowest_form_eV": {"r²SCAN": 0.56}}, {"form": "N", "emptiest_Si_site_before_it_was_emptied": {"height_A": 3.81, "neighbours_A": {"Si": [2.35, 2.36, 2.36, 2.36]}, "next_atom_beyond_those_A": 3.76, "Voronoi_volume_A3": 19.9}, "nearest_atom_to_that_site_now_A": 2.04, "levels": {"r²SCAN": {"highest_filled": {"eV": -0.25, "share_near_the_defect": 0.23}, "lowest_empty": {"eV": 0.51, "share_near_the_defect": 0.41}}}, "over_the_lowest_form_eV": {"r²SCAN": 0.62}}], "formation_energy_eV": {"r²SCAN": 3.35, "HSE06": 3.41, "DD-PBE0": 3.19, "PBEsol": 2.91}, "main_hops": [{"hop": 1, "between_forms": ["F", "K"], "atoms_that_move_A": [["Si", 2.47]], "Si_at_the_top": {"height_A": 0.61, "neighbours_A": {"Si": [2.46, 2.46, 2.58, 2.67]}, "next_atom_beyond_those_A": 3.17, "Voronoi_volume_A3": 21.2, "moment_muB": 0.0}, "levels": {"r²SCAN": {"highest_filled": {"eV": -0.12, "share_near_the_defect": 0.38}, "lowest_empty": {"eV": 0.46, "share_near_the_defect": 0.45}}}, "top_over_its_two_ends_eV": {"r²SCAN": [0.48, 0.35]}, "top_over_the_lowest_form_eV": {"r²SCAN": 0.82}}, {"hop": 2, "between_forms": ["K", "H"], "atoms_that_move_A": [["Si", 2.43]], "Si_at_the_top": {"height_A": 0.6, "neighbours_A": {"Si": [2.46, 2.48, 2.6, 2.67]}, "next_atom_beyond_those_A": 3.13, "Voronoi_volume_A3": 21.2, "moment_muB": -0.0}, "levels": {"r²SCAN": {"highest_filled": {"eV": -0.12, "share_near_the_defect": 0.39}, "lowest_empty": {"eV": 0.47, "share_near_the_defect": 0.44}}}, "top_over_its_two_ends_eV": {"r²SCAN": [0.39, 0.49]}, "top_over_the_lowest_form_eV": {"r²SCAN": 0.86}}, {"hop": 3, "between_forms": ["J", "M"], "atoms_that_move_A": [["Si", 1.85]], "Si_at_the_top": {"height_A": 2.16, "neighbours_A": {"Si": [2.58, 2.66, 2.7, 2.73, 2.77, 2.85]}, "next_atom_beyond_those_A": 3.61, "Voronoi_volume_A3": 20.1, "moment_muB": 0.01}, "levels": {"r²SCAN": {"highest_filled": {"eV": -0.08, "share_near_the_defect": 0.42}, "lowest_empty": {"eV": 0.16, "share_near_the_defect": 0.46}}}, "top_over_its_two_ends_eV": {"r²SCAN": [0.46, 0.32]}, "top_over_the_lowest_form_eV": {"r²SCAN": 0.88}}, {"hop": 4, "between_forms": ["M", "L"], "atoms_that_move_A": [["Si", 1.68]], "Si_at_the_top": {"height_A": 2.15, "neighbours_A": {"Si": [2.58, 2.65, 2.68, 2.7, 2.8, 2.86]}, "next_atom_beyond_those_A": 3.61, "Voronoi_volume_A3": 20.2, "moment_muB": 0.0}, "levels": {"r²SCAN": {"highest_filled": {"eV": -0.07, "share_near_the_defect": 0.43}, "lowest_empty": {"eV": 0.16, "share_near_the_defect": 0.46}}, "HSE06": {"highest_filled": {"eV": 0.01, "share_near_the_defect": 0.45}, "lowest_empty": {"eV": 0.42, "share_near_the_defect": 0.49}}}, "top_over_its_two_ends_eV": {"r²SCAN": [0.39, 0.41]}, "top_over_the_lowest_form_eV": {"r²SCAN": 0.95}}, {"hop": 5, "between_forms": ["E", "I"], "atoms_that_move_A": [["Si", 1.85]], "Si_at_the_top": {"height_A": 2.79, "neighbours_A": {"Si": [2.56, 2.67, 2.77, 2.81, 2.93, 2.95]}, "next_atom_beyond_those_A": 3.68, "Voronoi_volume_A3": 22.6, "moment_muB": 0.03}, "levels": {"r²SCAN": {"highest_filled": {"eV": 0.08, "share_near_the_defect": 0.49}, "lowest_empty": {"eV": 0.27, "share_near_the_defect": 0.51}, "cell_moment_muB": 1.33}}, "top_over_its_two_ends_eV": {"r²SCAN": [0.77, 0.68]}, "top_over_the_lowest_form_eV": {"r²SCAN": 1.07}}, {"hop": 6, "between_forms": ["N", "E"], "atoms_that_move_A": [["Si", 1.85]], "Si_at_the_top": {"height_A": 3.87, "neighbours_A": {"Si": [2.49, 2.62, 2.66, 2.76, 2.89, 3.17]}, "next_atom_beyond_those_A": 3.76, "Voronoi_volume_A3": 21.3, "moment_muB": 0.0}, "levels": {"r²SCAN": {"highest_filled": {"eV": -0.06, "share_near_the_defect": 0.43}, "lowest_empty": {"eV": 0.34, "share_near_the_defect": 0.48}}}, "top_over_its_two_ends_eV": {"r²SCAN": [0.54, 0.86]}, "top_over_the_lowest_form_eV": {"r²SCAN": 1.16}}, {"hop": 7, "between_forms": ["J", "I"], "atoms_that_move_A": [["Si", 2.06]], "Si_at_the_top": {"height_A": 1.77, "neighbours_A": {"Si": [2.41, 2.59, 2.67, 2.75]}, "next_atom_beyond_those_A": 3.2, "Voronoi_volume_A3": 23.8, "moment_muB": 0.0}, "levels": {"r²SCAN": {"highest_filled": {"eV": -0.19, "share_near_the_defect": 0.32}, "lowest_empty": {"eV": 0.33, "share_near_the_defect": 0.46}}, "HSE06": {"highest_filled": {"eV": -0.15, "share_near_the_defect": 0.35}, "lowest_empty": {"eV": 0.62, "share_near_the_defect": 0.48}}}, "top_over_its_two_ends_eV": {"r²SCAN": [0.83, 0.86]}, "top_over_the_lowest_form_eV": {"r²SCAN": 1.25}}, {"hop": 8, "between_forms": ["K", "N"], "atoms_that_move_A": [["Si", 1.93], ["Si", 1.91], ["Si", 1.6]], "Si_at_the_top": {"height_A": 1.61, "neighbours_A": {"Si": [2.56, 2.68, 2.7, 2.84, 2.84, 2.93]}, "next_atom_beyond_those_A": 3.77, "Voronoi_volume_A3": 21.6, "moment_muB": -0.03}, "levels": {"r²SCAN": {"highest_filled": {"eV": 0.17, "share_near_the_defect": 0.55}, "lowest_empty": {"eV": 0.42, "share_near_the_defect": 0.58}, "cell_moment_muB": -1.33}, "HSE06": {"highest_filled": {"eV": 0.07, "share_near_the_defect": 0.54}, "lowest_empty": {"eV": 0.58, "share_near_the_defect": 0.58}, "cell_moment_muB": -2.0}}, "top_over_its_two_ends_eV": {"r²SCAN": [0.84, 0.69]}, "top_over_the_lowest_form_eV": {"r²SCAN": 1.3}}], "lowest_route_along_[1-10]": {"hops_in_a_repeat": 6, "repeat_A": {"[1-10]": 7.7, "[11-1]": 0.0}, "highest_hop": 4, "migration_barrier_eV": {"r²SCAN": 0.95, "HSE06": 1.13, "DD-PBE0": 0.95, "PBEsol": 0.76}}, "lowest_route_along_[11-1]": {"hops_in_a_repeat": 6, "repeat_A": {"[1-10]": 3.85, "[11-1]": 9.43}, "highest_hop": 8, "migration_barrier_eV": {"r²SCAN": 1.3, "HSE06": 1.43, "DD-PBE0": 1.33, "PBEsol": 1.28}}}, {"defect": "the Si interstitial", "searched": {"PET-MAD": {"starts": 302, "forms": 94, "paths": 1171}, "r²SCAN": {"forms": 22, "paths": 18, "further_tops_looked_at": 74}}, "forms": [{"form": "A", "Si_atom_farthest_off_a_site": {"height_A": 0.27, "neighbours_A": {"Si": [2.35, 2.37, 2.48, 2.55]}, "next_atom_beyond_those_A": 3.2, "Voronoi_volume_A3": 24.1, "from_the_nearest_Si_site_A": 1.99}, "host_atoms_well_off_their_sites": 1, "levels": {"r²SCAN": {"highest_filled": {"eV": -0.05, "share_near_the_defect": 0.44}, "lowest_empty": {"eV": 1.08, "share_near_the_defect": 0.04}}, "HSE06": {"highest_filled": {"eV": 0.01, "share_near_the_defect": 0.45}, "lowest_empty": {"eV": 1.44, "share_near_the_defect": 0.04}}}, "over_the_lowest_form_eV": {"r²SCAN": 0.0}}, {"form": "B", "Si_atom_farthest_off_a_site": {"height_A": 0.98, "neighbours_A": {"Si": [2.36, 2.46, 2.46, 2.85, 2.85]}, "next_atom_beyond_those_A": 3.49, "Voronoi_volume_A3": 24.4, "from_the_nearest_Si_site_A": 2.32}, "host_atoms_well_off_their_sites": 1, "levels": {"r²SCAN": {"highest_filled": {"eV": -0.02, "share_near_the_defect": 0.49}, "lowest_empty": {"eV": 1.07, "share_near_the_defect": 0.1}}, "HSE06": {"highest_filled": {"eV": 0.04, "share_near_the_defect": 0.5}, "lowest_empty": {"eV": 1.44, "share_near_the_defect": 0.09}}}, "over_the_lowest_form_eV": {"r²SCAN": 0.06}}, {"form": "C", "Si_atom_farthest_off_a_site": {"height_A": 0.29, "neighbours_A": {"Si": [2.34, 2.35, 2.48, 2.54]}, "next_atom_beyond_those_A": 3.17, "Voronoi_volume_A3": 24.1, "from_the_nearest_Si_site_A": 1.97}, "host_atoms_well_off_their_sites": 1, "levels": {"r²SCAN": {"highest_filled": {"eV": 0.01, "share_near_the_defect": 0.54}, "lowest_empty": {"eV": 1.07, "share_near_the_defect": 0.04}}}, "over_the_lowest_form_eV": {"r²SCAN": 0.1}}, {"form": "D", "Si_atom_farthest_off_a_site": {"height_A": 1.79, "neighbours_A": {"Si": [2.47, 2.48, 2.48, 2.8, 2.82]}, "next_atom_beyond_those_A": 3.31, "Voronoi_volume_A3": 24.4, "from_the_nearest_Si_site_A": 2.46}, "host_atoms_well_off_their_sites": 1, "levels": {"r²SCAN": {"highest_filled": {"eV": 0.19, "share_near_the_defect": 0.51}, "lowest_empty": {"eV": 0.95, "share_near_the_defect": 0.24}}}, "over_the_lowest_form_eV": {"r²SCAN": 0.15}}, {"form": "E", "Si_atom_farthest_off_a_site": {"height_A": 0.11, "neighbours_A": {"Si": [2.33, 2.35, 2.53, 2.67]}, "next_atom_beyond_those_A": 3.26, "Voronoi_volume_A3": 24.9, "from_the_nearest_Si_site_A": 1.85}, "host_atoms_well_off_their_sites": 1, "levels": {"r²SCAN": {"highest_filled": {"eV": -0.01, "share_near_the_defect": 0.47}, "lowest_empty": {"eV": 1.04, "share_near_the_defect": 0.15}}}, "over_the_lowest_form_eV": {"r²SCAN": 0.17}}, {"form": "F", "Si_atom_farthest_off_a_site": {"height_A": 1.25, "neighbours_A": {"Si": [2.33, 2.34]}, "next_atom_beyond_those_A": 2.62, "Voronoi_volume_A3": 19.5, "from_the_nearest_Si_site_A": 1.72}, "host_atoms_well_off_their_sites": 3, "levels": {"r²SCAN": {"highest_filled": {"eV": -0.13, "share_near_the_defect": 0.47}, "lowest_empty": {"eV": 0.9, "share_near_the_defect": 0.35}}}, "over_the_lowest_form_eV": {"r²SCAN": 0.19}}, {"form": "G", "Si_atom_farthest_off_a_site": {"height_A": 2.42, "neighbours_A": {"Si": [2.3, 2.35]}, "next_atom_beyond_those_A": 2.7, "Voronoi_volume_A3": 25.1, "from_the_nearest_Si_site_A": 1.67}, "host_atoms_well_off_their_sites": 2, "levels": {"r²SCAN": {"highest_filled": {"eV": -0.1, "share_near_the_defect": 0.44}, "lowest_empty": {"eV": 0.84, "share_near_the_defect": 0.37}}}, "over_the_lowest_form_eV": {"r²SCAN": 0.21}}, {"form": "H", "Si_atom_farthest_off_a_site": {"height_A": 1.97, "neighbours_A": {"Si": [2.33, 2.42, 2.44, 2.48]}, "next_atom_beyond_those_A": 3.44, "Voronoi_volume_A3": 24.1, "from_the_nearest_Si_site_A": 1.35}, "host_atoms_well_off_their_sites": 2, "levels": {"r²SCAN": {"highest_filled": {"eV": -0.14, "share_near_the_defect": 0.37}, "lowest_empty": {"eV": 0.92, "share_near_the_defect": 0.32}}}, "over_the_lowest_form_eV": {"r²SCAN": 0.22}}, {"form": "I", "Si_atom_farthest_off_a_site": {"height_A": 1.21, "neighbours_A": {"Si": [2.39, 2.44, 2.45, 2.85, 2.86]}, "next_atom_beyond_those_A": 3.53, "Voronoi_volume_A3": 25.2, "from_the_nearest_Si_site_A": 2.36}, "host_atoms_well_off_their_sites": 1, "levels": {"r²SCAN": {"highest_filled": {"eV": 0.03, "share_near_the_defect": 0.53}, "lowest_empty": {"eV": 1.06, "share_near_the_defect": 0.1}}}, "over_the_lowest_form_eV": {"r²SCAN": 0.22}}, {"form": "J", "Si_atom_farthest_off_a_site": {"height_A": 1.36, "neighbours_A": {"Si": [2.35, 2.44, 2.49]}, "next_atom_beyond_those_A": 3.16, "Voronoi_volume_A3": 25.2, "from_the_nearest_Si_site_A": 2.28}, "host_atoms_well_off_their_sites": 1, "levels": {"r²SCAN": {"highest_filled": {"eV": 0.15, "share_near_the_defect": 0.48}, "lowest_empty": {"eV": 0.84, "share_near_the_defect": 0.33}}}, "over_the_lowest_form_eV": {"r²SCAN": 0.22}}, {"form": "K", "Si_atom_farthest_off_a_site": {"height_A": 1.99, "neighbours_A": {"Si": [2.33, 2.42, 2.44, 2.48]}, "next_atom_beyond_those_A": 3.44, "Voronoi_volume_A3": 24.1, "from_the_nearest_Si_site_A": 1.34}, "host_atoms_well_off_their_sites": 2, "levels": {"r²SCAN": {"highest_filled": {"eV": -0.13, "share_near_the_defect": 0.38}, "lowest_empty": {"eV": 0.91, "share_near_the_defect": 0.32}}}, "over_the_lowest_form_eV": {"r²SCAN": 0.25}}, {"form": "L", "Si_atom_farthest_off_a_site": {"height_A": 0.35, "neighbours_A": {"Si": [2.31, 2.38, 2.46, 2.57]}, "next_atom_beyond_those_A": 3.15, "Voronoi_volume_A3": 22.4, "from_the_nearest_Si_site_A": 1.53}, "host_atoms_well_off_their_sites": 2, "levels": {"r²SCAN": {"highest_filled": {"eV": -0.1, "share_near_the_defect": 0.39}, "lowest_empty": {"eV": 0.96, "share_near_the_defect": 0.31}}}, "over_the_lowest_form_eV": {"r²SCAN": 0.47}}, {"form": "M", "Si_atom_farthest_off_a_site": {"height_A": 1.2, "neighbours_A": {"Si": [2.26, 2.3]}, "next_atom_beyond_those_A": 2.64, "Voronoi_volume_A3": 18.1, "from_the_nearest_Si_site_A": 1.78}, "host_atoms_well_off_their_sites": 1, "levels": {"r²SCAN": {"highest_filled": {"eV": -0.02, "share_near_the_defect": 0.5}, "lowest_empty": {"eV": 1.0, "share_near_the_defect": 0.28}}}, "over_the_lowest_form_eV": {"r²SCAN": 0.84}}], "formation_energy_eV": {"r²SCAN": 2.43, "HSE06": 2.53, "DD-PBE0": 2.32, "PBEsol": 1.97}, "main_hops": [{"hop": 1, "between_forms": ["J", "D"], "atoms_that_move_A": [["Si", 0.77]], "Si_at_the_top": {"height_A": 1.36, "neighbours_A": {"Si": [2.35, 2.44, 2.49]}, "next_atom_beyond_those_A": 3.16, "Voronoi_volume_A3": 25.2}, "levels": {"r²SCAN": {"highest_filled": {"eV": 0.15, "share_near_the_defect": 0.5}, "lowest_empty": {"eV": 0.84, "share_near_the_defect": 0.35}}}, "top": "Its higher end, as no barrier was found between the two.", "top_over_its_two_ends_eV": {"r²SCAN": [0.0, 0.07]}, "top_over_the_lowest_form_eV": {"r²SCAN": 0.22}}, {"hop": 2, "between_forms": ["H", "K"], "atoms_that_move_A": [["Si", 0.97], ["Si", 0.97], ["Si", 0.91]], "Si_at_the_top": {"height_A": 1.99, "neighbours_A": {"Si": [2.31, 2.32, 2.35, 2.39]}, "next_atom_beyond_those_A": 3.74, "Voronoi_volume_A3": 23.6}, "levels": {"r²SCAN": {"highest_filled": {"eV": -0.16, "share_near_the_defect": 0.52}, "lowest_empty": {"eV": 0.98, "share_near_the_defect": 0.37}}}, "top_over_its_two_ends_eV": {"r²SCAN": [0.07, 0.04]}, "top_over_the_lowest_form_eV": {"r²SCAN": 0.29}}, {"hop": 3, "between_forms": ["H", "D"], "atoms_that_move_A": [["Si", 1.52], ["Si", 1.3]], "Si_at_the_top": {"height_A": 1.68, "neighbours_A": {"Si": [2.3, 2.36, 2.52]}, "next_atom_beyond_those_A": 3.13, "Voronoi_volume_A3": 25.5}, "levels": {"r²SCAN": {"highest_filled": {"eV": -0.0, "share_near_the_defect": 0.59}, "lowest_empty": {"eV": 0.81, "share_near_the_defect": 0.52}}, "HSE06": {"highest_filled": {"eV": 0.06, "share_near_the_defect": 0.6}, "lowest_empty": {"eV": 1.19, "share_near_the_defect": 0.51}}}, "top_over_its_two_ends_eV": {"r²SCAN": [0.18, 0.25]}, "top_over_the_lowest_form_eV": {"r²SCAN": 0.4}}, {"hop": 4, "between_forms": ["J", "K"], "atoms_that_move_A": [["Si", 1.26], ["Si", 1.07]], "Si_at_the_top": {"height_A": 2.12, "neighbours_A": {"Si": [2.37, 2.37, 2.38, 2.46]}, "next_atom_beyond_those_A": 3.22, "Voronoi_volume_A3": 20.5}, "levels": {"r²SCAN": {"highest_filled": {"eV": 0.0, "share_near_the_defect": 0.59}, "lowest_empty": {"eV": 0.79, "share_near_the_defect": 0.52}}, "HSE06": {"highest_filled": {"eV": 0.07, "share_near_the_defect": 0.61}, "lowest_empty": {"eV": 1.17, "share_near_the_defect": 0.51}}}, "top_over_its_two_ends_eV": {"r²SCAN": [0.19, 0.17]}, "top_over_the_lowest_form_eV": {"r²SCAN": 0.42}}, {"hop": 5, "between_forms": ["L", "C"], "atoms_that_move_A": [["Si", 1.18], ["Si", 1.02]], "Si_at_the_top": {"height_A": 0.33, "neighbours_A": {"Si": [2.31, 2.42, 2.44, 2.72]}, "next_atom_beyond_those_A": 3.17, "Voronoi_volume_A3": 22.7}, "levels": {"r²SCAN": {"highest_filled": {"eV": -0.02, "share_near_the_defect": 0.61}, "lowest_empty": {"eV": 0.97, "share_near_the_defect": 0.41}}}, "top_over_its_two_ends_eV": {"r²SCAN": [0.0, 0.37]}, "top_over_the_lowest_form_eV": {"r²SCAN": 0.47}}, {"hop": 6, "between_forms": ["C", "D"], "atoms_that_move_A": [["Si", 2.56]], "Si_at_the_top": {"height_A": 0.05, "neighbours_A": {"Si": [2.37, 2.39, 2.47, 2.6, 2.9, 2.9]}, "next_atom_beyond_those_A": 3.78, "Voronoi_volume_A3": 23.8}, "levels": {"r²SCAN": {"highest_filled": {"eV": 0.54, "share_near_the_defect": 0.52}, "lowest_empty": {"eV": 0.91, "share_near_the_defect": 0.36}}}, "top_over_its_two_ends_eV": {"r²SCAN": [0.48, 0.43]}, "top_over_the_lowest_form_eV": {"r²SCAN": 0.58}}, {"hop": 7, "between_forms": ["M", "I"], "atoms_that_move_A": [["Si", 1.75], ["Si", 1.7]], "Si_at_the_top": {"height_A": 0.77, "neighbours_A": {"Si": [2.32, 2.37, 2.44, 2.49, 2.71]}, "next_atom_beyond_those_A": 3.25, "Voronoi_volume_A3": 19.3}, "levels": {"r²SCAN": {"highest_filled": {"eV": 0.09, "share_near_the_defect": 0.56}, "lowest_empty": {"eV": 0.74, "share_near_the_defect": 0.55}}}, "top_over_its_two_ends_eV": {"r²SCAN": [0.19, 0.81]}, "top_over_the_lowest_form_eV": {"r²SCAN": 1.03}}, {"hop": 8, "between_forms": ["M", "L"], "atoms_that_move_A": [["Si", 1.67], ["Si", 1.64]], "Si_at_the_top": {"height_A": 1.0, "neighbours_A": {"Si": [2.4, 2.44, 2.52, 2.57, 2.63, 2.72, 2.87, 2.88]}, "next_atom_beyond_those_A": 3.07, "Voronoi_volume_A3": 16.0}, "levels": {"r²SCAN": {"highest_filled": {"eV": 0.73, "share_near_the_defect": 0.51}, "lowest_empty": {"eV": 1.0, "share_near_the_defect": 0.36}}, "HSE06": {"highest_filled": {"eV": 0.92, "share_near_the_defect": 0.54}, "lowest_empty": {"eV": 1.37, "share_near_the_defect": 0.33}}}, "top_over_its_two_ends_eV": {"r²SCAN": [0.72, 1.09]}, "top_over_the_lowest_form_eV": {"r²SCAN": 1.56}}], "lowest_route_along_[1-10]": {"hops_in_a_repeat": 4, "repeat_A": {"[1-10]": 7.7, "[11-1]": 0.0}, "highest_hop": 4, "migration_barrier_eV": {"r²SCAN": 0.42, "HSE06": 0.42, "DD-PBE0": 0.39, "PBEsol": 0.41}}, "lowest_route_along_[11-1]": {"hops_in_a_repeat": 5, "repeat_A": {"[1-10]": 3.85, "[11-1]": 9.43}, "highest_hop": 8, "migration_barrier_eV": {"r²SCAN": 1.56, "HSE06": 1.56, "DD-PBE0": 1.35, "PBEsol": 1.11}}}], "result": {"in the perfect crystal": {"carried_in_r²SCAN_by": "the Si vacancy", "activation_energy_eV": {"r²SCAN": 4.35, "HSE06": 4.5, "DD-PBE0": 4.12, "PBEsol": 3.58}}, "along [1-10]": {"carried_in_r²SCAN_by": "the Si interstitial", "activation_energy_eV": {"r²SCAN": 2.85, "HSE06": 2.95, "DD-PBE0": 2.71, "PBEsol": 2.37}}, "along [11-1]": {"carried_in_r²SCAN_by": "the Si interstitial", "activation_energy_eV": {"r²SCAN": 3.99, "HSE06": 4.09, "DD-PBE0": 3.68, "PBEsol": 3.08}}, "easiest_direction_less_the_perfect_crystal_eV": {"r²SCAN": -1.5, "HSE06": -1.55, "DD-PBE0": -1.41}, "log10_rates": {"about": "The common logarithm of (kT/h) exp(−E/kT), per second, with that activation energy as E. The prefactor is assumed, and entropies and correlation are left out, so it may be off by a few powers of ten.", "at_400_C": {"easiest direction": {"r²SCAN": -8.2, "HSE06": -8.9, "DD-PBE0": -7.1, "PBEsol": -4.6, "spread": 4.3}, "perfect crystal": {"r²SCAN": -19.4, "HSE06": -20.5, "DD-PBE0": -17.7, "PBEsol": -13.7, "spread": 6.8}}, "at_1000_C": {"easiest direction": {"r²SCAN": 2.1, "HSE06": 1.7, "DD-PBE0": 2.7, "PBEsol": 4.0, "spread": 2.3}, "perfect crystal": {"r²SCAN": -3.8, "HSE06": -4.4, "DD-PBE0": -2.9, "PBEsol": -0.7, "spread": 3.7}}}}, "structures": {"of": "the Si interstitial, at the boundary, relaxed in r²SCAN", "cell_A": [[11.549, 9.4297, 0.0], [-3.8497, 9.4297, 0.0], [0.0, 0.0, 31.8957]], "boundary_at_z_A": 15.95, "symbols": "Si Si Si Si Si Si Si Si Si Si Si Si Si Si Si Si Si Si Si Si Si Si Si Si Si Si Si Si Si Si Si Si Si Si Si Si Si Si Si Si Si Si Si Si Si Si Si Si Si Si Si Si Si Si Si Si Si Si Si Si Si Si Si Si Si Si Si Si Si Si Si Si Si Si Si Si Si Si Si Si Si Si Si Si Si Si Si Si Si Si Si Si Si Si Si Si Si Si Si Si Si Si Si Si Si Si Si Si Si Si Si Si Si Si Si Si Si Si Si Si Si Si Si Si Si Si Si Si Si Si Si Si Si Si Si Si Si Si Si Si Si Si Si Si Si Si Si Si Si Si Si Si Si Si Si Si Si Si Si Si Si Si Si Si Si Si Si Si Si Si Si Si Si Si Si Si Si Si Si Si Si Si Si Si Si Si Si Si Si Si Si Si Si Si Si Si Si Si Si Si Si Si Si Si Si Si Si Si Si Si Si Si Si Si Si Si Si Si Si Si Si Si Si Si Si", "lowest_form_A": [[4.71, 0.81, 0.08], [1.07, 0.82, 0.08], [6.74, 2.03, 0.44], [2.89, 2.27, 0.5], [4.88, 6.32, 1.68], [8.6, 6.32, 1.68], [5.51, 8.61, 1.72], [7.97, 8.61, 1.73], [6.74, 3.99, 31.01], [2.89, 4.15, 31.02], [4.86, 5.39, 31.42], [8.62, 5.39, 31.42], [8.56, 10.24, 0.08], [4.92, 10.25, 0.08], [10.59, 11.46, 0.44], [6.74, 11.7, 0.5], [8.73, 15.75, 1.68], [12.44, 15.75, 1.68], [9.36, 18.04, 1.72], [11.82, 18.04, 1.73], [10.59, 13.42, 31.01], [6.74, 13.58, 31.02], [8.71, 14.82, 31.42], [12.47, 14.82, 31.42], [6.73, 2.98, 2.67], [2.89, 3.17, 2.7], [2.89, 5.57, 2.74], [6.74, 5.37, 2.77], [0.99, 2.32, 3.82], [4.78, 2.32, 3.83], [4.89, 9.4, 3.86], [8.57, 9.4, 3.89], [10.59, 8.62, 4.9], [2.89, 6.26, 4.98], [6.73, 6.2, 4.99], [6.72, 8.57, 5.08], [8.65, 3.1, 6.03], [4.8, 3.09, 6.05], [8.66, 5.45, 6.09], [4.8, 5.45, 6.1], [6.74, 2.32, 7.15], [2.88, 2.29, 7.16], [10.59, 9.38, 7.17], [6.7, 9.37, 7.28], [8.67, 8.58, 8.3], [8.66, 6.23, 8.31], [4.8, 6.22, 8.34], [4.78, 8.57, 8.4], [6.74, 3.1, 9.36], [2.89, 3.07, 9.38], [6.74, 5.46, 9.45], [2.87, 5.43, 9.44], [4.84, 2.26, 10.44], [0.95, 2.22, 10.41], [8.66, 9.37, 10.51], [4.78, 9.33, 10.66], [6.76, 6.27, 11.69], [2.84, 6.21, 11.67], [6.79, 8.63, 11.76], [10.5, 8.62, 11.78], [4.84, 3.12, 12.6], [8.62, 2.96, 12.68], [4.81, 5.45, 12.7], [8.65, 5.34, 12.73], [2.94, 2.37, 13.73], [6.68, 2.27, 13.9], [3.54, 0.06, 13.89], [5.98, -0.04, 13.88], [4.74, 5.44, 15.03], [8.73, 5.36, 15.06], [6.72, 4.3, 15.56], [2.9, 3.98, 15.47], [6.81, 8.63, 16.04], [10.48, 8.65, 16.04], [4.79, 7.36, 16.39], [8.67, 7.22, 16.47], [6.82, 3.62, 17.73], [2.96, 3.09, 17.62], [5.97, 0.66, 17.45], [3.55, 0.78, 17.63], [4.81, 6.45, 18.63], [8.74, 6.42, 18.7], [8.81, 4.08, 18.79], [4.78, 4.07, 18.76], [10.63, 7.21, 19.81], [6.77, 7.14, 19.78], [6.68, 0.11, 19.69], [2.99, 0.04, 19.82], [1.0, 0.85, 20.87], [8.69, 3.22, 20.96], [4.82, 3.23, 20.96], [4.86, 0.87, 20.98], [2.89, 6.37, 21.95], [6.75, 6.36, 22.0], [2.89, 4.02, 22.04], [6.76, 4.01, 22.06], [4.81, 7.14, 23.07], [8.68, 7.14, 23.09], [0.96, 0.05, 23.12], [4.85, 0.07, 23.19], [2.89, 0.86, 24.23], [2.89, 3.21, 24.26], [6.75, 3.22, 24.28], [6.77, 0.86, 24.33], [4.8, 6.34, 25.28], [8.68, 6.33, 25.29], [4.81, 3.97, 25.39], [8.68, 3.97, 25.41], [6.74, 7.14, 26.31], [10.6, 7.18, 26.37], [2.89, 0.06, 26.44], [6.75, 0.08, 26.6], [4.79, 3.15, 27.63], [8.7, 3.15, 27.64], [4.75, 0.79, 27.7], [1.05, 0.78, 27.72], [6.74, 6.25, 28.44], [2.89, 6.44, 28.55], [6.74, 3.93, 28.66], [2.9, 4.08, 28.68], [8.59, 7.0, 29.67], [4.89, 7.0, 29.67], [7.97, 9.29, 29.86], [5.51, 9.29, 29.87], [10.58, 12.41, 2.68], [6.74, 12.6, 2.7], [6.74, 15.0, 2.73], [10.58, 14.79, 2.77], [4.83, 11.75, 3.82], [8.63, 11.75, 3.83], [8.74, 18.82, 3.86], [12.42, 18.82, 3.89], [14.44, 18.05, 4.91], [6.73, 15.69, 4.98], [10.58, 15.63, 4.99], [10.57, 18.0, 5.08], [12.52, 12.52, 6.04], [8.64, 12.52, 6.05], [12.52, 14.88, 6.08], [8.65, 14.87, 6.1], [10.59, 11.74, 7.13], [6.71, 11.73, 7.15], [14.45, 18.81, 7.17], [10.56, 18.79, 7.28], [12.52, 18.0, 8.28], [12.51, 15.65, 8.31], [8.65, 15.64, 8.32], [8.62, 17.99, 8.38], [10.59, 12.52, 9.34], [6.69, 12.52, 9.36], [10.59, 14.88, 9.43], [6.72, 14.88, 9.44], [8.65, 11.71, 10.36], [4.78, 11.67, 10.47], [12.51, 18.78, 10.49], [8.63, 18.75, 10.65], [10.6, 15.68, 11.67], [6.7, 15.69, 11.68], [10.64, 18.04, 11.73], [14.35, 17.99, 11.74], [8.64, 12.6, 12.49], [12.49, 12.38, 12.6], [8.65, 14.92, 12.71], [12.49, 14.74, 12.72], [6.8, 11.84, 13.74], [10.48, 11.81, 13.7], [7.4, 9.55, 13.92], [9.87, 9.54, 13.92], [8.65, 14.84, 15.06], [12.45, 14.6, 15.05], [10.49, 13.39, 15.46], [6.78, 13.45, 15.48], [10.65, 17.99, 16.01], [14.24, 17.79, 15.95], [8.63, 16.81, 16.39], [12.41, 16.45, 16.41], [10.52, 12.56, 17.64], [6.81, 12.58, 17.64], [9.89, 10.28, 17.68], [7.42, 10.27, 17.68], [8.68, 15.9, 18.63], [12.52, 15.68, 18.64], [12.53, 13.28, 18.69], [8.68, 13.52, 18.74], [14.41, 16.6, 19.74], [10.63, 16.54, 19.77], [10.55, 9.54, 19.83], [6.82, 9.49, 19.84], [4.8, 10.29, 20.81], [12.54, 12.62, 20.94], [8.68, 12.67, 20.95], [8.69, 10.31, 21.04], [6.75, 15.79, 21.99], [10.6, 15.77, 22.0], [6.75, 13.44, 22.07], [10.61, 13.42, 22.06], [8.67, 16.55, 23.09], [12.53, 16.57, 23.08], [4.79, 9.5, 23.09], [8.69, 9.5, 23.24], [6.72, 10.29, 24.23], [6.75, 12.63, 24.28], [10.6, 12.64, 24.29], [10.62, 10.29, 24.34], [8.66, 15.76, 25.3], [12.54, 15.76, 25.29], [8.67, 13.39, 25.41], [12.53, 13.4, 25.41], [10.6, 16.57, 26.32], [14.44, 16.61, 26.36], [6.72, 9.48, 26.44], [10.61, 9.51, 26.61], [8.64, 12.58, 27.64], [12.55, 12.58, 27.64], [8.59, 10.21, 27.7], [4.89, 10.22, 27.72], [10.6, 15.68, 28.44], [6.74, 15.86, 28.55], [10.59, 13.36, 28.66], [6.74, 13.51, 28.68], [12.44, 16.43, 29.67], [8.75, 16.43, 29.67], [11.83, 18.72, 29.86], [9.36, 18.72, 29.87], [7.52, 1.97, 16.22]], "top_of_the_easiest_route_A": [[4.71, 0.81, 0.08], [1.07, 0.82, 0.08], [6.74, 2.03, 0.44], [2.89, 2.27, 0.5], [4.88, 6.32, 1.68], [8.6, 6.32, 1.68], [5.51, 8.61, 1.72], [7.97, 8.61, 1.73], [6.74, 3.99, 31.01], [2.89, 4.15, 31.02], [4.86, 5.39, 31.42], [8.62, 5.39, 31.42], [8.56, 10.24, 0.08], [4.92, 10.25, 0.08], [10.59, 11.46, 0.44], [6.74, 11.7, 0.5], [8.73, 15.75, 1.68], [12.44, 15.75, 1.68], [9.36, 18.04, 1.72], [11.82, 18.04, 1.73], [10.59, 13.42, 31.01], [6.74, 13.58, 31.02], [8.71, 14.82, 31.42], [12.47, 14.82, 31.42], [6.74, 2.99, 2.67], [2.89, 3.17, 2.69], [2.89, 5.57, 2.73], [6.74, 5.37, 2.78], [0.98, 2.33, 3.82], [4.78, 2.33, 3.82], [4.89, 9.4, 3.87], [8.58, 9.4, 3.89], [10.59, 8.63, 4.91], [2.88, 6.27, 4.97], [6.73, 6.22, 4.99], [6.73, 8.59, 5.09], [8.67, 3.11, 6.03], [4.8, 3.11, 6.04], [8.67, 5.46, 6.09], [4.8, 5.47, 6.09], [6.74, 2.31, 7.11], [2.88, 2.32, 7.14], [10.6, 9.4, 7.18], [6.72, 9.39, 7.29], [8.68, 8.6, 8.32], [8.66, 6.24, 8.31], [4.79, 6.25, 8.32], [4.79, 8.6, 8.39], [6.74, 3.09, 9.31], [2.87, 3.13, 9.34], [6.72, 5.44, 9.39], [2.87, 5.49, 9.45], [4.81, 2.3, 10.36], [0.96, 2.28, 10.41], [8.7, 9.39, 10.54], [4.8, 9.39, 10.66], [6.72, 6.24, 11.6], [2.85, 6.31, 11.69], [6.79, 8.56, 11.71], [10.59, 8.66, 11.76], [4.8, 3.19, 12.5], [8.64, 3.13, 12.56], [4.79, 5.5, 12.7], [8.62, 5.47, 12.73], [2.96, 2.43, 13.72], [6.67, 2.45, 13.7], [3.59, 0.14, 13.91], [6.06, 0.16, 13.92], [4.81, 5.42, 15.05], [8.61, 5.36, 15.07], [6.69, 4.04, 15.47], [2.93, 4.03, 15.47], [10.54, 8.63, 16.05], [4.79, 7.35, 16.42], [8.68, 7.21, 16.44], [6.68, 3.12, 17.63], [2.96, 3.12, 17.63], [6.06, 0.83, 17.67], [3.61, 0.83, 17.68], [4.82, 6.42, 18.64], [8.67, 6.28, 18.64], [8.66, 3.88, 18.69], [4.82, 4.05, 18.74], [10.57, 7.12, 19.76], [6.77, 7.12, 19.77], [6.67, 0.03, 19.81], [2.98, 0.04, 19.84], [0.96, 0.81, 20.85], [8.66, 3.17, 20.93], [4.82, 3.21, 20.95], [4.84, 0.84, 21.04], [2.89, 6.32, 21.98], [6.75, 6.33, 21.99], [2.89, 3.97, 22.04], [6.75, 3.98, 22.05], [4.81, 7.1, 23.08], [8.68, 7.12, 23.09], [0.95, 0.03, 23.12], [4.84, 0.04, 23.24], [2.87, 0.83, 24.24], [2.89, 3.18, 24.26], [6.75, 3.19, 24.28], [6.77, 0.84, 24.34], [4.8, 6.31, 25.29], [8.68, 6.32, 25.29], [4.81, 3.94, 25.4], [8.68, 3.95, 25.4], [6.74, 7.12, 26.31], [10.59, 7.16, 26.36], [2.87, 0.04, 26.45], [6.75, 0.07, 26.6], [4.78, 3.14, 27.64], [8.7, 3.14, 27.64], [4.74, 0.77, 27.7], [1.03, 0.77, 27.73], [6.74, 6.24, 28.44], [2.89, 6.43, 28.55], [6.74, 3.92, 28.66], [2.89, 4.07, 28.68], [8.59, 7.0, 29.67], [4.89, 7.0, 29.67], [7.98, 9.29, 29.86], [5.51, 9.29, 29.87], [10.58, 12.42, 2.67], [6.74, 12.61, 2.69], [6.74, 15.0, 2.74], [10.58, 14.8, 2.78], [4.84, 11.76, 3.81], [8.64, 11.76, 3.83], [8.74, 18.83, 3.86], [12.43, 18.84, 3.88], [14.44, 18.05, 4.89], [6.74, 15.7, 4.98], [10.58, 15.65, 4.99], [10.58, 18.02, 5.08], [12.51, 12.54, 6.03], [8.66, 12.54, 6.04], [12.52, 14.89, 6.09], [8.65, 14.89, 6.1], [10.59, 11.76, 7.14], [6.73, 11.75, 7.14], [14.45, 18.82, 7.16], [10.57, 18.82, 7.27], [12.53, 18.03, 8.29], [12.51, 15.68, 8.31], [8.65, 15.67, 8.33], [8.65, 18.02, 8.38], [10.58, 12.54, 9.36], [6.73, 12.55, 9.35], [10.59, 14.91, 9.45], [6.72, 14.91, 9.46], [8.65, 11.73, 10.41], [4.81, 11.72, 10.42], [12.53, 18.82, 10.5], [8.69, 18.8, 10.63], [10.6, 15.72, 11.69], [6.71, 15.73, 11.7], [10.67, 18.08, 11.76], [14.37, 18.1, 11.78], [8.65, 12.58, 12.56], [12.52, 12.45, 12.59], [8.65, 14.92, 12.72], [12.51, 14.81, 12.73], [6.74, 12.06, 13.82], [10.54, 11.88, 13.74], [7.8, 8.87, 13.82], [10.07, 9.56, 13.92], [8.68, 14.92, 15.08], [12.52, 14.73, 15.07], [10.54, 13.49, 15.48], [6.75, 13.64, 15.53], [10.72, 18.07, 16.04], [14.35, 18.06, 16.03], [8.71, 16.86, 16.43], [12.53, 16.61, 16.45], [10.53, 12.56, 17.63], [6.81, 12.6, 17.62], [9.9, 10.27, 17.66], [7.44, 10.3, 17.64], [8.68, 15.88, 18.64], [12.52, 15.69, 18.64], [12.52, 13.3, 18.69], [8.67, 13.5, 18.74], [14.42, 16.53, 19.77], [10.63, 16.54, 19.78], [10.52, 9.47, 19.81], [6.82, 9.47, 19.8], [4.81, 10.24, 20.85], [12.52, 12.59, 20.93], [8.67, 12.65, 20.94], [8.68, 10.28, 21.02], [6.74, 15.75, 21.97], [10.6, 15.76, 22.0], [6.73, 13.4, 22.04], [10.6, 13.4, 22.06], [8.66, 16.53, 23.08], [12.53, 16.54, 23.1], [4.8, 9.46, 23.12], [8.68, 9.48, 23.22], [6.72, 10.26, 24.24], [6.74, 12.61, 24.26], [10.6, 12.62, 24.28], [10.61, 10.27, 24.34], [8.65, 15.74, 25.29], [12.53, 15.74, 25.3], [8.66, 13.37, 25.39], [12.52, 13.38, 25.41], [10.59, 16.55, 26.32], [14.44, 16.59, 26.36], [6.72, 9.47, 26.45], [10.6, 9.5, 26.6], [8.63, 12.56, 27.64], [12.55, 12.56, 27.64], [8.59, 10.2, 27.7], [4.89, 10.2, 27.73], [10.59, 15.66, 28.44], [6.74, 15.86, 28.55], [10.59, 13.35, 28.66], [6.74, 13.5, 28.68], [12.44, 16.43, 29.67], [8.74, 16.43, 29.67], [11.82, 18.72, 29.86], [9.36, 18.72, 29.87], [5.77, 10.02, 14.24], [6.79, 8.61, 16.06]]}, "notes_on_the_results": {"doubts": ["For the Si vacancy, at the boundary: in DD-PBE0, the program doubts its electronic state at its highest point along [11-1].", "For the Si vacancy, at the boundary: the final single point at its highest point along [11-1] is magnetic, which lowers it by 0.05 eV in r²SCAN and 0.08 eV in HSE06, and it wasn't relaxed in that state.", "For the Si interstitial, at the boundary: in PBEsol, its highest point along [11-1] has a filled level above the crystal's conduction edge, so the defect's own charge there may not be the cell's.", "For the Si vacancy, in the perfect crystal: the final single point at its highest point in any direction is magnetic, which lowers it by 0.08 eV in r²SCAN, and it wasn't relaxed in that state."]}, "run_times": ["search for forms and paths on the learned potential PET-MAD, 4 runs (217 to 225 atoms): 4 to 11,701 s each on 16 vCPUs (AMD EPYC, AMD EPYC 9755).", "r²SCAN relaxations of forms, paths and saddles in the DFT code, 173 runs (215 to 225 atoms): 3 to 12,472 s each on 8 vCPUs (AMD EPYC, AMD EPYC 9755, Intel Xeon, Intel Xeon 6975P-C).", "search for forms and paths on the learned potential PET-MAD, 80 runs (215 to 225 atoms): 1 to 3,067 s each on 8 vCPUs (AMD EPYC, AMD EPYC 9755, Intel Xeon).", "r²SCAN relaxations of forms, paths and saddles in the DFT code, 31 runs (223 atoms): 12 to 57 s each on one H100.", "force constants on the learned potential PET-MAD, from which DFT's optimiser starts, 6 runs (223 atoms): 46 to 74 s each on 8 vCPUs (AMD EPYC 9755).", "r²SCAN single point, with a search for lower electronic states, in the DFT code, 49 runs (215 to 225 atoms): 214 to 5,167 s each on 8 vCPUs (AMD EPYC, AMD EPYC 9755, AMD EPYC 9845, Intel Xeon, Intel Xeon 6975P-C, Intel Xeon Platinum 8375C, Intel Xeon Platinum 8488C).", "HSE06 stresses of the perfect crystal, for its lattice, in the DFT code (2 atoms): 7 s on 16 vCPUs (AMD EPYC).", "HSE06 single point, with a search for lower electronic states, in the DFT code, 15 runs (216 to 225 atoms): 23 to 187 s each on one H100.", "r²SCAN electronic permittivity of the perfect crystal (2 atoms): 3 s on 16 vCPUs (AMD EPYC).", "DD-PBE0 stresses of the perfect crystal, for its lattice, in the DFT code (2 atoms): 12 s on 16 vCPUs (AMD EPYC).", "DD-PBE0 single point, with a search for lower electronic states, in the DFT code, 14 runs (217 to 225 atoms): 25 to 118 s each on one H100.", "PBEsol stresses of the perfect crystal, for its lattice, in the DFT code (2 atoms): 3 s on 16 vCPUs (AMD EPYC).", "PBEsol single point, with a search for lower electronic states, in the DFT code, 17 runs (215 to 225 atoms): 145 to 903 s each on 8 vCPUs (AMD EPYC, AMD EPYC 9755, Intel Xeon).", "r²SCAN band edges of the perfect crystal (2 atoms): 3 s on 16 vCPUs (AMD EPYC).", "HSE06 band edges of the perfect crystal (2 atoms): 5 s on 16 vCPUs (AMD EPYC).", "DD-PBE0 band edges of the perfect crystal (2 atoms): 5 s on 16 vCPUs (AMD EPYC).", "PBEsol band edges of the perfect crystal (2 atoms): 3 s on 16 vCPUs (AMD EPYC).", "HSE06 single point, with a search for lower electronic states, in the DFT code, 2 runs (215 atoms): 22 to 56 s each on one H200.", "DD-PBE0 single point, with a search for lower electronic states, in the DFT code, 3 runs (215 to 216 atoms): 26 to 92 s each on one H200."]}